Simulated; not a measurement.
{"what": "One Cl atom of 25 eV hits a free sheet of graphene, along the normal, as an ion from a plasma would", "aimed_at": "point 1 of an evenly scattered sequence", "series": "Other records change one of the energy, the projectile, the angle, the aim and the surface.", "method": "Born–Oppenheimer dynamics on r²SCAN forces from plane-wave PAW DFT in VASP, at a cutoff of 400 eV, with the PAW files C_GW_new and Cl_h, the Γ point, Gaussian smearing of 0.2 eV and no dipole correction. Our script moved the atoms by velocity Verlet, with a varying time step. The slab was relaxed in r²SCAN, to forces of 0.03 eV/Å, and starts at rest, with no thermal or zero-point motion. The Cl arrives as a neutral atom with 25 eV far from the surface, and stands for an ion that has been neutralised on its way in. It starts spin-polarised, and the total spin is free to change. Atoms over 7.9 Å to the side of the first contact have a weak friction, which takes up what would have spread sideways, unless the projectile has touched them or they're off their sites. Spin-polarised states are tried as atoms come loose. They're also tried every 70 steps while a bond is broken. If a trial's state is lower, and the atom or group that gains the moment is loose, that gets the difference back as motion, having been pulled back by too high a state. Otherwise the difference is lost. Whatever comes clear of the slab is taken out of the cell, and its energy is corrected for the rest of its way by calculating it and the slab apart. The run ends 60 fs after the last atom had 1 eV or was on its way out, or at a limit of time or steps. It goes on for up to 510 fs after the hardest collision while a halogen, or a projectile heavier than He, is driven in and most of the energy is potential, since it may then rebound. If a bond has changed, or the slab has gained or lost an atom, it's then relaxed with its back held, which is a sudden quench.", "surface": "The sheet has the bulk crystal's lattice, and hangs free. The cell is C₁₅₀, over 391 Å², and 0.0 Å thick.", "known_errors": "This is one trajectory, and no yield or mean. The first collision changes smoothly with the aim and the energy, but what leaves and what damage stays can change wholly with a shift of a few tenths of an Å, as a real surface's vibrations would bring. The surface is undamaged, where one under a plasma is soon disordered. The electrons stay in their ground state, so an ion's neutralisation energy and any heating of the electrons are left out. Along the part of its path that lies no more than 1 Å outside the slab, Lindhard and Scharff's formula puts the projectile's loss to them at 0.4 eV (2% of its energy), which is only a rough guide for so slow an atom. The usual cells' sizes and frictions were tested with the learned potential NEP89 and a ZBL repulsion, on 780 impacts of Ar at 25 to 75 eV on 13 surfaces, against cells of about 800 to 1,500 atoms, which for the amorphous ones were wider but no deeper. The projectile's fate was the same in 97%, and the energy that it kept differed by a mean 0.4% of the impact's. Where either cell lost an atom off its top, both lost as many in about 70%. The counts of broken bonds differed by 28% of their mean. The sheet has no substrate, which would stiffen it, and could catch or send back what passes through. This sort of impact hasn't been checked against measurements.", "depths": "Depths count down from the host's top, which is the highest atom of its own elements in the slab at rest, outside any loose molecule, and are negative above that. Bonds are judged by distance.", "first_atoms_near_the_line_of_flight_in_r²SCAN": [{"atom": "C", "depth_Å": 0.0, "off_the_line_by_Å": 1.1, "bonded_to": "3 C", "its_shortest_bond_Å": 1.42}, {"atom": "C", "depth_Å": 0.0, "off_the_line_by_Å": 1.11, "bonded_to": "3 C", "its_shortest_bond_Å": 1.42}, {"atom": "C", "depth_Å": 0.0, "off_the_line_by_Å": 1.46, "bonded_to": "3 C", "its_shortest_bond_Å": 1.42}, {"atom": "C", "depth_Å": 0.0, "off_the_line_by_Å": 1.48, "bonded_to": "3 C", "its_shortest_bond_Å": 1.42}], "outcome_in_r²SCAN": "The Cl is reflected, and keeps 1.33 eV (5.3% of its energy). Nothing else leaves within 163 fs. No bond is left broken or new.", "the_trajectory_in_r²SCAN": {"fs": 163, "steps": 94, "the_projectile's_greatest_depth_Å": -0.49, "its_closest_approaches_Å": {"C": 1.51}, "falls_to_a_lower_electronic_state": ["0.01 eV at 104 fs, of which 0.01 went back into motion"], "what_came_clear": [{"what": "Cl", "through": "the top", "clear_after_fs": 104, "kinetic_energy_far_away_eV": 1.33, "degrees_from_the_normal": 26, "turned_by_degrees": 154, "cost_of_the_rest_of_its_way_when_taken_out_eV": 1.14}], "greatest_kinetic_energy_of_one_of_the_slab's_atoms_eV": {"C": {"in_the_trajectory": 2.42, "from_a_head-on_collision_of_two_free_atoms": 18.9}}, "where_the_energy_is_at_the_end_eV": {"the_motion_of_all_that_left": 1.33, "the_motion_of_all_that_stayed": 10.98, "potential_energy": 10.61, "taken_up_by_friction": 2.01, "lost_in_changes_of_electronic_state": 0.0, "lost_by_the_total's_error": 0.06}, "some_steps": {"columns": ["fs", "the projectile's depth, Å", "its kinetic energy, eV", "its nearest atom, Å", "the slab's kinetic energy, eV", "the potential energy, eV"], "rows": [[0.8, -3.26, 26.13, "C 3.44", 0.0, -1.13], [6.0, -2.63, 26.01, "C 2.85", 0.0, -1.02], [11.3, -2.01, 24.23, "C 2.29", 0.03, 0.73], [17.7, -1.33, 16.42, "C 1.77", 0.78, 7.8], [23.3, -0.88, 7.31, "C 1.53", 3.93, 13.77], [26.9, -0.7, 3.22, "C 1.52", 7.38, 14.39], [52.9, -0.58, 1.16, "C 2.25", 9.82, 14.04], [73.0, -1.09, 2.3, "C 2.80", 12.97, 9.7], [90.0, -1.69, 2.55, "C 3.36", 11.53, 10.61], [131.9, null, null, null, 13.04, 9.63]]}}, "the_hardest_collision": {"about": "The step with the greatest force on the projectile, before anything had left. Its potential energy counts from the slab at rest and the projectile far away, and is a single point in each method on r²SCAN's structures. ", "fs": 23.3, "depth_Å": -0.88, "nearest_atom": "C", "distance_Å": 1.53, "r²SCAN_force_eV_per_Å": 23.4, "the_projectile's_kinetic_energy_eV": 7.31, "potential_energy_eV": {"r²SCAN": 13.77, "r²SCAN+rVV10": 13.61, "PBEsol": 12.44, "RPBE": 13.96}, "the_methods'_spread": "1.52 eV, which is 6% of the impact's energy"}, "starting_structure": {"about": "36 atoms at and beneath the first contact, relaxed in r²SCAN. All places are in Cartesian Å, with x and y from the aim, and z from the host's top. The line of flight crosses x = y = 0 at z = 2.00.", "cell": [[-18.41, -10.629, 0.0], [0.0, -21.258, 0.0], [0.0, 0.0, 14.0]], "atoms": ["C -1.03 -0.38 0.00", "C 0.20 -1.09 0.00", "C -1.03 1.03 0.00", "C 1.43 -0.38 0.00", "C 0.20 1.74 0.00", "C 1.43 1.03 0.00", "C -2.26 -1.09 0.00", "C 0.20 -2.51 0.00", "C -2.26 1.74 0.00", "C 2.65 -1.09 0.00", "C 0.20 3.16 0.00", "C 2.65 1.74 0.00", "C -2.26 -2.51 0.00", "C -1.03 -3.22 0.00", "C -3.48 -0.38 0.00", "C 1.43 -3.22 0.00", "C -3.48 1.03 0.00", "C 2.65 -2.51 0.00", "C -2.26 3.16 0.00", "C 3.88 -0.38 0.00", "C -1.03 3.87 0.00", "C 3.88 1.03 0.00", "C 1.43 3.87 0.00", "C 2.65 3.16 0.00", "C -3.48 -3.22 0.00", "C -1.03 -4.64 0.00", "C -4.71 -1.09 0.00", "C 1.43 -4.64 0.00", "C -4.71 1.74 0.00", "C 3.88 -3.22 0.00", "C -3.48 3.87 0.00", "C 5.11 -1.09 0.00", "C -4.71 -2.51 0.00", "C 0.20 -5.35 0.00", "C -1.03 5.28 0.00", "C 5.11 1.74 0.00"]}, "run_times": ["r²SCAN relaxation in VASP (150 atoms): 742 s on 32 vCPUs (AMD EPYC).", "single points of a free atom or molecule in VASP, in several spin states (r²SCAN) (1 atoms): 28 s on 16 vCPUs (AMD EPYC).", "a leg of a r²SCAN trajectory in VASP, 2 runs (151 atoms): 7,280 to 7,283 s each on 32 vCPUs (Intel Xeon).", "single points in VASP (r²SCAN, r²SCAN+rVV10, PBEsol, RPBE), 2 runs (150 to 151 atoms): 384 to 455 s each on 32 vCPUs (Intel Xeon).", "single points of a free atom or molecule in VASP, in several spin states (r²SCAN, r²SCAN+rVV10, PBEsol, RPBE) (1 atoms): 68 s on 16 vCPUs (AMD EPYC).", "r²SCAN single point in VASP, with Bader's charges by critic2 (150 atoms): 205 s on 32 vCPUs (AMD EPYC)."]}